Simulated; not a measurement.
{"series": "Paramagnetic pairs with a vacancy of Si in β-Si₃N₄, at the charge 0", "what_changes": "its partner (a small v is a vacancy)", "about": "These values are gathered from the members' own records, and the series may have further members that aren't given here. A pair of members is compared in the methods that have both. The methods disagree on it if two put it in opposite orders, each by more than any stated margin, and it's otherwise too close to tell if one is within that margin. Signs are counted likewise. A percentage is null where the mean size is within the margin. Agreement between methods doesn't show that they're right.", "quantities": [{"quantity": "the principal hyperfine coupling of ¹⁴N, for the shell and along the axis where it's largest in HSE06, in MHz", "methods_and_checks": ["These are calculated by DFT in VASP, in HSE06, a dielectric-dependent PBE0, r²SCAN and PBEsol, all at HSE06's static structure, with no spin–orbit coupling. Even in the hybrids, a small isotropic part can be off by tens of per cent or more for that reason, as each record's tests on radicals show. Each cell has one k-point. For the same spin density a coupling goes as 1/S. Against measured couplings, HSE06's median error in size was 7% for nuclei other than transition-metal guests' own, which passed our check, and 39% for those, which missed it: d³ and d⁵ ions were too small, and the d⁷ and d⁸ ions of Co, Ni and Cu too large."], "members": [{"member": "C_Si, S = 1", "note": "another state is close", "HSE06": 56.7, "DD-PBE0": 56.7, "r²SCAN": 63.8, "PBEsol": 41.8}, {"member": "v_N, S = 1/2", "note": "on site 1 of N's 2 kinds (3 Si at a mean 1.73 Å in the crystal)", "HSE06": 111.0, "DD-PBE0": 111.0, "r²SCAN": 124.0, "PBEsol": 79.9}], "agreement": {"margin": 1.0, "all methods": {"on_each_member's_sign": {"agree": 2, "disagree": 0}, "on_each_pair's_order": {"agree": 1, "disagree": 0}}, "DD-PBE0 against HSE06": {"on_each_member's_sign": {"agree": 2, "disagree": 0}, "on_each_pair's_order": {"agree": 1, "disagree": 0}, "mean_difference": 0.0, "mean_absolute_difference_as_percent_of_the_mean_size": 0.0, "mean_absolute_difference_in_changes_between_members_as_percent_of_their_mean_size": 0.0}, "r²SCAN against HSE06": {"on_each_member's_sign": {"agree": 2, "disagree": 0}, "on_each_pair's_order": {"agree": 1, "disagree": 0}, "mean_difference": 10.0, "mean_absolute_difference_as_percent_of_the_mean_size": 12.0, "mean_absolute_difference_in_changes_between_members_as_percent_of_their_mean_size": 10.9}, "PBEsol against HSE06": {"on_each_member's_sign": {"agree": 2, "disagree": 0}, "on_each_pair's_order": {"agree": 1, "disagree": 0}, "mean_difference": -23.0, "mean_absolute_difference_as_percent_of_the_mean_size": 27.4, "mean_absolute_difference_in_changes_between_members_as_percent_of_their_mean_size": 29.8}}}, {"quantity": "the principal hyperfine coupling of ²⁹Si, for the shell and along the axis where it's largest in HSE06, in MHz", "methods_and_checks": ["These are calculated by DFT in VASP, in HSE06, a dielectric-dependent PBE0, r²SCAN and PBEsol, all at HSE06's static structure, with no spin–orbit coupling. Even in the hybrids, a small isotropic part can be off by tens of per cent or more for that reason, as each record's tests on radicals show. Each cell has one k-point. For the same spin density a coupling goes as 1/S. Against measured couplings, HSE06's median error in size was 7% for nuclei other than transition-metal guests' own, which passed our check, and 39% for those, which missed it: d³ and d⁵ ions were too small, and the d⁷ and d⁸ ions of Co, Ni and Cu too large."], "members": [{"member": "C_Si, S = 1", "note": "another state is close", "HSE06": 17.0, "DD-PBE0": 17.0, "r²SCAN": 16.3, "PBEsol": 12.0}, {"member": "v_N, S = 1/2", "note": "on site 1 of N's 2 kinds (3 Si at a mean 1.73 Å in the crystal)", "HSE06": 31.2, "DD-PBE0": 31.1, "r²SCAN": 29.6, "PBEsol": 21.2}], "agreement": {"margin": 1.0, "all methods": {"on_each_member's_sign": {"agree": 2, "disagree": 0}, "on_each_pair's_order": {"agree": 1, "disagree": 0}}, "DD-PBE0 against HSE06": {"on_each_member's_sign": {"agree": 2, "disagree": 0}, "on_each_pair's_order": {"agree": 1, "disagree": 0}, "mean_difference": -0.05, "mean_absolute_difference_as_percent_of_the_mean_size": 0.2, "mean_absolute_difference_in_changes_between_members_as_percent_of_their_mean_size": 0.7}, "r²SCAN against HSE06": {"on_each_member's_sign": {"agree": 2, "disagree": 0}, "on_each_pair's_order": {"agree": 1, "disagree": 0}, "mean_difference": -1.15, "mean_absolute_difference_as_percent_of_the_mean_size": 4.8, "mean_absolute_difference_in_changes_between_members_as_percent_of_their_mean_size": 6.3}, "PBEsol against HSE06": {"on_each_member's_sign": {"agree": 2, "disagree": 0}, "on_each_pair's_order": {"agree": 1, "disagree": 0}, "mean_difference": -7.5, "mean_absolute_difference_as_percent_of_the_mean_size": 31.1, "mean_absolute_difference_in_changes_between_members_as_percent_of_their_mean_size": 35.2}}}]}